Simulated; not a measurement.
{"material": "amorphous Al₅₅Si₄₅ oxynitride with 19% N", "family": "silicate, aluminate and oxynitride glasses", "design": {"Al": 55, "Mg": 0, "Sr": 0, "La": 0, "Y": 0, "Sc": 0, "Ta": 0, "Ti": 0, "nitrogen": 19}, "nominal_atomic_percent": {"Al": 21.36, "Si": 17.47, "O": 49.55, "N": 11.62}, "method": "One small cell of this glass, which a learned potential quenched from the melt. r²SCAN in the DFT code relaxed the atoms without spin, in a cell whose volume the potential had set, and HSE06 was run on the result. A gap lies between a cell's highest filled and lowest empty levels at Γ, so tail and defect states count. The formation energy is from the elements' crystals and O₂ and N₂ molecules, with no correction. The quench is many orders of magnitude faster than any real melt's, and the glass has no hydrogen or pores, so a deposited film may be denser or lighter. This composition may crystallise, unmix or lose nitrogen when it is really melted.", "check_against_measurements": "None of these values has been checked against measurements.", "atoms_in_the_cell": {"Al": 17, "N": 9, "O": 40, "Si": 14}, "shows_crystalline_order": false, "formation_energy_ev_per_atom": -2.62, "r2scan_gap_ev": 3.643, "hse06_gap_ev": 4.619, "relaxation": {"converged": true, "steps": 5, "energy_change_ev": -0.085, "largest_force_left_ev_per_angstrom": 0.03}, "structure_from_the_learned_potential": {"cubic_cell_side_angstrom": 9.929, "positions_angstrom": {"Al": [[7.122, 4.112, 4.193], [3.561, 1.713, 2.08], [6.175, 6.712, 3.886], [6.881, 8.647, 2.352], [8.636, 3.581, 0.407], [2.824, 9.02, 2.086], [5.626, 8.687, 8.177], [0.763, 6.768, 8.48], [4.127, 3.988, 9.75], [0.203, 9.423, 2.687], [3.517, 0.309, 9.114], [3.248, 7.717, 7.042], [5.862, 1.418, 0.307], [3.578, 1.254, 4.736], [7.528, 6.255, 8.6], [8.825, 5.949, 5.948], [4.109, 4.283, 4.379]], "N": [[5.318, 0.735, 8.61], [9.911, 3.967, 1.728], [6.849, 2.616, 7.15], [0.231, 9.748, 4.52], [6.237, 8.507, 4.06], [4.87, 5.344, 0.799], [5.016, 0.751, 5.7], [1.826, 1.124, 8.924], [4.349, 4.067, 7.877]], "O": [[8.913, 4.235, 6.148], [1.904, 2.162, 1.933], [7.739, 2.575, 4.603], [3.774, 8.589, 8.48], [6.699, 6.862, 2.102], [4.655, 2.595, 0.824], [0.513, 2.541, 4.133], [1.727, 3.566, 7.445], [7.554, 2.136, 0.54], [7.476, 5.831, 4.676], [3.801, 7.641, 1.808], [9.492, 1.664, 6.427], [6.813, 4.309, 2.496], [1.247, 9.404, 1.149], [2.293, 8.269, 5.758], [8.566, 9.014, 1.997], [2.389, 6.185, 7.65], [5.611, 4.137, 5.329], [0.038, 7.014, 5.2], [3.954, 2.709, 3.644], [2.264, 3.821, 9.872], [9.093, 6.442, 7.73], [6.715, 5.355, 7.372], [9.731, 3.082, 9.09], [9.392, 1.291, 2.146], [4.979, 7.925, 6.434], [2.174, 1.386, 5.715], [3.001, 4.815, 5.544], [0.998, 8.471, 8.612], [6.812, 9.554, 6.822], [7.589, 5.092, 0.127], [4.614, 5.781, 3.484], [0.756, 5.97, 0.078], [3.37, 0.291, 3.292], [1.478, 8.126, 3.177], [9.137, 0.235, 9.648], [2.455, 5.27, 2.072], [6.664, 7.662, 9.059], [6.626, 0.136, 1.291], [3.77, 0.269, 0.921]], "Si": [[0.644, 1.296, 5.231], [5.845, 4.068, 7.01], [0.791, 9.785, 9.506], [8.288, 0.619, 1.059], [2.88, 4.622, 7.114], [0.492, 2.568, 2.537], [5.976, 1.14, 7.071], [1.014, 8.236, 4.792], [1.29, 4.798, 1.015], [8.322, 2.748, 6.13], [6.472, 5.392, 1.346], [5.744, 9.135, 5.51], [1.332, 2.753, 8.781], [3.87, 6.08, 1.964]]}}, "structure_relaxed_by_dft": {"cubic_cell_side_angstrom": 9.929, "positions_angstrom": {"Al": [[7.118, 4.105, 4.189], [3.542, 1.712, 2.09], [6.174, 6.711, 3.906], [6.891, 8.641, 2.359], [8.643, 3.585, 0.416], [2.825, 9.011, 2.084], [5.631, 8.682, 8.183], [0.758, 6.776, 8.478], [4.114, 3.986, 9.754], [0.216, 9.401, 2.69], [3.514, 0.324, 9.1], [3.258, 7.738, 7.028], [5.858, 1.415, 0.309], [3.548, 1.24, 4.749], [7.529, 6.255, 8.587], [8.862, 5.933, 5.938], [4.097, 4.276, 4.381]], "N": [[5.317, 0.74, 8.61], [9.91, 3.972, 1.735], [6.856, 2.617, 7.135], [0.26, 9.729, 4.511], [6.226, 8.504, 4.061], [4.868, 5.347, 0.798], [5.004, 0.745, 5.705], [1.814, 1.135, 8.922], [4.339, 4.067, 7.873]], "O": [[8.94, 4.227, 6.163], [1.898, 2.178, 1.916], [7.749, 2.577, 4.603], [3.78, 8.602, 8.472], [6.702, 6.851, 2.115], [4.648, 2.596, 0.818], [0.53, 2.529, 4.145], [1.699, 3.594, 7.44], [7.554, 2.14, 0.546], [7.479, 5.821, 4.675], [3.838, 7.651, 1.808], [9.476, 1.639, 6.421], [6.808, 4.296, 2.487], [1.253, 9.421, 1.147], [2.347, 8.278, 5.714], [8.572, 9.004, 1.989], [2.384, 6.205, 7.652], [5.604, 4.134, 5.329], [0.079, 6.997, 5.21], [3.928, 2.705, 3.655], [2.256, 3.842, 9.867], [9.089, 6.441, 7.728], [6.693, 5.359, 7.376], [9.721, 3.1, 9.084], [9.394, 1.29, 2.152], [5.01, 7.908, 6.448], [2.162, 1.365, 5.754], [2.99, 4.838, 5.541], [0.985, 8.481, 8.602], [6.8, 9.556, 6.834], [7.584, 5.09, 0.125], [4.616, 5.779, 3.489], [0.75, 5.989, 0.084], [3.34, 0.296, 3.289], [1.477, 8.088, 3.152], [9.119, 0.238, 9.651], [2.455, 5.294, 2.065], [6.662, 7.647, 9.065], [6.629, 0.134, 1.296], [3.779, 0.269, 0.917]], "Si": [[0.641, 1.278, 5.233], [5.844, 4.058, 7.006], [0.775, 9.797, 9.509], [8.293, 0.62, 1.079], [2.869, 4.644, 7.112], [0.495, 2.565, 2.544], [5.982, 1.14, 7.07], [1.047, 8.217, 4.771], [1.284, 4.814, 1.02], [8.338, 2.745, 6.119], [6.471, 5.39, 1.346], [5.739, 9.137, 5.518], [1.318, 2.76, 8.775], [3.878, 6.091, 1.968]]}}, "run_times": ["a learned potential's quench at 7 K/ps in LAMMPS, 4 melts to a run, 4 runs (399 to 402 atoms): 4,085 to 4,207 s each on 4 vCPUs (AMD EPYC).", "a learned potential's quench of 6 small cells in LAMMPS (80 atoms): 241 s on 4 vCPUs (AMD EPYC).", "r²SCAN relaxation, 6 runs (80 to 82 atoms): 17 to 52 s each on 16 vCPUs (Intel Xeon).", "r²SCAN single point, 6 runs (80 to 82 atoms): 6 to 22 s each on 16 vCPUs (Intel Xeon).", "HSE06 single point, 6 runs (80 to 82 atoms): 15 to 38 s each on 16 vCPUs (Intel Xeon)."]}